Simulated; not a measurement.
{"material": "Fm-3m Co₂FeGa(110) on R-3 CaSnO₃(10-14)", "family": "metals on semiconductors and insulators", "design": {"substrate": "CaSnO3 R-3", "film": "Co2FeGa", "fit": 1}, "method": "One abrupt interface between two stoichiometric slabs in vacuum, at 0 K, with the film strained to the substrate. Indices are on the axes of each space group's standard setting. Each crystal was relaxed beforehand in r²SCAN+rVV10 in VASP. The learned potential PET-MAD ranked its faces and endings, and with D3 chose the arrangement, and but for magnetic metals and some other magnets set the film's thinning and inner displacements and each slab's far face, which DFT holds as they are. r²SCAN+rVV10 in our DFT code (PAW, 480 eV, dipole correction) relaxed up to 6 Å on each side of the interface, and the same atoms of each slab alone, for up to three pairs of endings. The values are those of the pair with the highest work of separation less the cost of its two cuts, which is the potential's less what the bare slabs gain in DFT. Band edges are those of the unstrained bulk crystals in HSE06, plus any spin–orbit shift from r²SCAN in VASP, lined up by the atoms' potentials in each slab's middle, and followed to the interface along any field there.", "check_against_measurements": {"summary": "The barriers were compared with published measurements on 249 pairs, whatever face was measured and with a pair's two barriers related by its measured gap, and were 0.45 eV off for electrons and 0.53 for holes (root mean square), with the largest misses on wide gaps. Their differences between two substrates under one metal beat predicting none, though for electrons only narrowly without the gaps of over 5 eV, but those between two metals on one substrate didn't: they were 0.44 eV off against 0.38, though 70% of those measured at 0.2 eV or more had the right sign. The works were compared with those of 62 pairs, mostly from liquid drops on ceramics or glass and then raised by 28% (the median by which the solid metals' calculated surface energies exceed their liquids' measured surface tensions), and were 0.76 J/m² too high on average, most of all on nitrides, SiC and diamond, and their differences were worse than predicting none (1.04 against 0.54 J/m²). The dipole is unchecked. Where two metals' barriers were calculated to differ by 0.65 eV or more, the measured difference was typically a third of that, so a ranking of metals is the calculation's, and may not hold in real contacts. The 25 electron barriers that were calculated at 0.6 eV or less, with 1.5 eV or more for holes, were 0.5 eV too low on average. About a fifth of the library was added after this comparison: most of its magnets, ordered alloys and semimetals, every crystal of over 24 atoms, and those with Pr, Nd or a noble gas. Eleven electron barriers with those metals, seven of them Cr's, were then 0.77 eV off, or 0.43 without Cr on BN, which was 2.2 eV too low. Three more were stopped unfinished.", "properties": {"electron barrier": {"bar": "missed, with an error in a change of substrate of 0.63 eV, against a bar of 0.40 and 1.31 for predicting no change", "least_change_taken_as_resolved": "0.65 eV"}, "hole barrier": {"bar": "missed, with an error in a change of substrate of 0.80 eV, against a bar of 0.40 and 1.71 for predicting no change", "least_change_taken_as_resolved": "0.8 eV"}}, "failed": {"a barrier's change between two metals on one substrate": "an error of 0.44 eV, against a bar of 0.40 and 0.38 for predicting no change", "work of separation": "an error in a change of 1.04 J/m², against a bar of 0.45 and 0.54 for predicting no change"}}, "known_limit": "Against measurements of liquid metals on crystals with a gap, this method's works of separation did worse than predicting no change. They are those of ideal, clean faces, and can be many times the measured ones, above all on diamond, SiC and nitrides. Our DFT code often warns that a k-mesh, which is shifted off Γ, lacks the crystal's symmetry. For 107 bulk crystals with that warning, the HSE06 gaps were within 0.1 eV of VASP's. Its effect on the slabs is untested.", "warnings": ["r²SCAN often makes a magnetic metal's moments too large, as it may Co₂FeGa's.", "Nothing tests how far the two crystals would react in time, or whether this interface could be grown. Other faces, endings or oxygen contents can give very different values."], "substrate": {"formula": "CaSnO3", "space_group": "R-3", "lattice_lengths_A": [5.504, 5.504, 15.254], "face": "(10-14)", "cells_in_the_ending": 1, "outer_planes_before_relaxing": "O, SnO₂ at 0.8 Å, Ca at 1.1 Å, CaSn at 1.5 Å", "on_the_relaxed_bare_face": "each element's outermost atom lies at a depth of 0.0 Å for O, 1.0 Å for Sn and 1.1 Å for Ca", "hse06_gap_eV": 4.8, "r2scan_rvv10_gap_without_spin_orbit_coupling_eV": 3.74, "spin_orbit_coupling_included": true, "bare_ionisation_energy_eV": 7.89, "bare_electron_affinity_eV": 3.09}, "film": {"formula": "Co2FeGa", "space_group": "Fm-3m", "lattice_lengths_A": [5.653, 5.653, 5.653], "face": "(110)", "cells_in_the_ending": 1, "outer_planes_before_relaxing": "Co₂FeGa, Co₂FeGa at 2.0 Å", "on_the_relaxed_bare_face": "each element's outermost atom lies at a depth of 0.0 Å for Ga, 0.2 Å for Co and 0.2 Å for Fe", "note": "The lattice lengths are the unstrained crystal's, and the bare levels the strained film's.", "bare_work_function_eV": 4.72}, "fit": "2 cells of Co₂FeGa(110) on 1 of CaSnO₃(10-14), with [001] along [1-210], in 44.8 Å² and 118 atoms; the film is strained by +1.8% and −2.6% in the plane and +0.5% along its normal", "values": {"electron_barrier_eV": 1.14, "hole_barrier_eV": 3.66, "work_of_separation_J_per_m2": 1.49, "shortest_distance_across_A": 1.99, "interface_dipole_eV": 0.48}, "standard_errors": {}, "definitions": {"electron_barrier_eV": "The substrate's conduction edge less the Fermi level.", "hole_barrier_eV": "The Fermi level less the substrate's valence edge.", "work_of_separation_J_per_m2": "The energy to part the interface into two relaxed slabs, with the film still strained.", "shortest_distance_across_A": "The shortest distance between an atom of the substrate and one of the film.", "interface_dipole_eV": "How far joining raises the film's levels against the substrate's, from where a common vacuum level puts them."}, "search": ["the learned potential PET-MAD, with D3's dispersion, relaxed 32 placings, and has a work of separation of 1.86 J/m² for this one", "CaSnO₃ ends, before relaxing and in one cell of its face, in O, SnO₂ at 0.8 Å, Ca at 1.1 Å, CaSn at 1.5 Å", "Co₂FeGa ends, before relaxing and in one cell of its face, in Co₂FeGa, Co₂FeGa at 2.0 Å", "the potential has no spin, and was given Ni in place of Co and Cr in place of Fe", "in the search, magnetic Co₂FeGa kept its bulk's structure throughout"], "other_endings": [], "bonding": "shortest distance across 1.99 Å (Co–O, the film's atom first); contacts within 1.17 times their covalent radii and 0.7 Å of both atoms' shortest: Co–O 2.2 per nm² at 1.99 Å, Fe–O 4.5 per nm² at 2.01–2.02 Å, Co–Sn 2.2 per nm² at 2.52 Å, Co–Ca 2.2 per nm² at 2.93 Å, Ga–Ca 2.2 per nm² at 3.28 Å", "magnetism": ["bulk Co₂FeGa is ferromagnetic, with 1.2 µB on Co and 2.9 µB on Fe and 5.1 µB for each formula unit, which came lowest from 10 collinear starts in VASP's r²SCAN before it was relaxed, by 144 meV for each magnetic atom; longer and non-collinear orders weren't tried, and the real crystal's may differ", "in our DFT code's spheres, which differ from VASP's, its magnetic atoms nearest the interface have 0.9 to 1.6 µB on Co and 2.9 to 3.0 µB on Fe, against 1.6 µB on Co and 3.0 µB on Fe at the bare face; inside the slab they have 1.3 to 1.4 µB on Co and 2.9 µB on Fe", "with spins started as in the bulk, the joined cell has 65.1 µB, and its parts 66.0"], "moments_of_the_structures_atoms_bohr_magnetons": [0.0, -0.0, -0.0, 0.0, 0.0, 0.0, 0.0, -0.0, 0.0, 0.0, 0.0, -0.0, 0.0, -0.0, -0.0, -0.0, -0.0, 0.0, 0.0, -0.0, 0.0, 0.0, 0.0, 0.0, 0.0, 0.0, 0.0, 0.0, 0.0, 0.0, 0.0, 0.0, 0.0, 0.0, 0.0, 0.0, 0.0, 0.0, 0.0, 0.0, 0.0, 0.0, 0.0, 0.0, 0.0, -0.0, 0.0, -0.0, 0.0, -0.0, 0.0, 0.0, -0.0, -0.0, 0.0, -0.0, -0.0, -0.0, -0.0, -0.0, 0.01, -0.0, -0.0, 0.0, -0.0, -0.01, -0.01, -0.05, 0.03, 0.04, 1.64, 1.65, 3.07, -0.08, 1.41, 1.41, 2.94, -0.06, 1.35, 1.32, 2.93, -0.06, 1.32, 1.35, 2.95, -0.06, 1.5, 1.42, 2.88, -0.06, 0.9, 1.63, 2.91, -0.06, 1.65, 1.65, 3.06, -0.09, 1.41, 1.42, 2.93, -0.06, 1.34, 1.32, 2.92, -0.06, 1.33, 1.33, 2.94, -0.06, 1.33, 1.33, 2.91, -0.06, 1.53, 1.62, 3.0, -0.06], "structure": {"cell_A": [[5.504, 0.0, 0.0], [0.0, 8.139, 0.0], [0.0, 0.0, 46.08]], "symbols": "O O O Sn Ca Ca Sn O O O O O O Sn Ca Ca Sn O O O O O O Sn Ca Ca Sn O O O O O O Sn Ca Ca Sn O O O O O O Sn Ca Ca Sn O O O O O O Sn Ca Ca Sn O O O O O O Sn Ca Ca Sn O O O Co Co Fe Ga Co Co Fe Ga Co Co Fe Ga Co Co Fe Ga Co Co Fe Ga Co Co Fe Ga Co Co Fe Ga Co Co Fe Ga Co Co Fe Ga Co Co Fe Ga Co Co Fe Ga Co Co Fe Ga", "substrate_atoms": 70, "positions_from_the_learned_potential_A": [[3.83, 0.21, 7.08], [5.06, 5.6, 7.71], [0.91, 1.28, 7.79], [5.43, 7.57, 8.05], [5.49, 3.33, 8.16], [2.92, 5.33, 8.47], [2.73, 0.9, 8.6], [1.75, 7.17, 8.93], [3.36, 2.91, 8.8], [4.33, 8.09, 9.7], [1.13, 4.16, 9.93], [2.09, 1.3, 10.61], [3.7, 5.09, 10.66], [2.74, 3.21, 10.87], [2.74, 7.13, 11.14], [0.01, 0.78, 11.41], [0.0, 4.69, 11.58], [4.54, 2.82, 11.79], [0.66, 6.6, 11.9], [1.63, 3.71, 12.54], [3.88, 7.91, 12.92], [4.84, 5.01, 13.58], [0.96, 0.67, 13.64], [0.0, 6.93, 13.87], [0.0, 2.7, 14.07], [2.75, 4.5, 14.37], [2.75, 0.27, 14.57], [1.79, 6.53, 14.8], [3.42, 2.19, 14.86], [4.38, 7.43, 15.52], [1.12, 3.49, 15.9], [2.09, 0.59, 16.56], [3.71, 4.39, 16.62], [2.75, 2.51, 16.85], [2.75, 6.43, 17.05], [0.0, 0.08, 17.35], [5.5, 3.99, 17.55], [4.54, 2.11, 17.78], [0.67, 5.91, 17.84], [1.63, 3.01, 18.5], [3.88, 7.21, 18.88], [4.84, 4.31, 19.54], [0.96, 8.11, 19.6], [0.0, 6.23, 19.83], [0.0, 2.01, 20.03], [2.75, 3.8, 20.33], [2.75, 7.71, 20.52], [1.79, 5.83, 20.75], [3.42, 1.5, 20.82], [4.38, 6.73, 21.48], [1.12, 2.8, 21.86], [2.1, 8.04, 22.53], [3.7, 3.7, 22.59], [2.75, 1.82, 22.8], [2.76, 5.75, 23.03], [0.0, 7.58, 23.23], [5.5, 3.3, 23.47], [4.54, 1.43, 23.77], [0.6, 5.25, 23.67], [1.64, 2.33, 24.47], [3.89, 6.61, 24.9], [4.87, 3.64, 25.46], [0.99, 7.47, 25.48], [0.04, 5.57, 25.64], [0.03, 1.31, 25.97], [2.86, 3.11, 26.25], [2.72, 7.05, 26.54], [1.82, 5.09, 26.42], [3.58, 0.87, 26.98], [4.51, 5.9, 27.42], [5.2, 5.0, 39.0], [2.45, 0.94, 39.0], [1.07, 7.04, 39.0], [3.82, 7.04, 39.0], [2.45, 7.04, 36.99], [5.2, 7.04, 36.99], [3.82, 5.0, 36.99], [1.07, 0.94, 36.99], [5.2, 0.94, 34.98], [2.45, 5.0, 34.98], [1.07, 7.04, 34.98], [3.82, 7.04, 34.98], [2.45, 7.04, 32.98], [5.2, 7.04, 32.98], [3.82, 5.0, 32.98], [1.07, 5.0, 32.98], [5.2, 5.0, 30.97], [2.45, 5.0, 30.97], [1.07, 7.04, 30.97], [3.82, 7.04, 30.97], [2.45, 7.04, 28.96], [5.2, 7.04, 28.96], [3.82, 5.0, 28.96], [1.07, 5.0, 28.96], [5.2, 0.94, 39.0], [2.45, 5.0, 39.0], [1.07, 2.97, 39.0], [3.82, 2.97, 39.0], [2.45, 2.97, 36.99], [5.2, 2.97, 36.99], [3.82, 0.94, 36.99], [1.07, 5.0, 36.99], [5.2, 5.0, 34.98], [2.45, 0.94, 34.98], [1.07, 2.97, 34.98], [3.82, 2.97, 34.98], [2.45, 2.97, 32.98], [5.2, 2.97, 32.98], [3.82, 0.94, 32.98], [1.07, 0.94, 32.98], [5.2, 0.94, 30.97], [2.45, 0.94, 30.97], [1.07, 2.97, 30.97], [3.82, 2.97, 30.97], [2.45, 2.97, 28.96], [5.2, 2.97, 28.96], [3.82, 0.94, 28.96], [1.07, 0.94, 28.96]], "relaxed_positions_A": [[3.83, 0.21, 7.08], [5.06, 5.6, 7.71], [0.91, 1.28, 7.79], [5.43, 7.57, 8.05], [5.49, 3.33, 8.16], [2.92, 5.33, 8.47], [2.73, 0.9, 8.6], [1.75, 7.17, 8.93], [3.36, 2.91, 8.8], [4.33, 8.09, 9.7], [1.13, 4.16, 9.93], [2.09, 1.3, 10.61], [3.7, 5.09, 10.66], [2.74, 3.21, 10.87], [2.74, 7.13, 11.14], [0.01, 0.78, 11.41], [0.0, 4.69, 11.58], [4.54, 2.82, 11.79], [0.66, 6.6, 11.9], [1.63, 3.71, 12.54], [3.88, 7.91, 12.92], [4.84, 5.01, 13.58], [0.96, 0.67, 13.64], [0.0, 6.93, 13.87], [0.0, 2.7, 14.07], [2.75, 4.5, 14.37], [2.75, 0.27, 14.57], [1.79, 6.53, 14.8], [3.42, 2.19, 14.86], [4.38, 7.43, 15.52], [1.12, 3.49, 15.9], [2.09, 0.59, 16.56], [3.71, 4.39, 16.62], [2.75, 2.51, 16.85], [2.75, 6.43, 17.05], [0.0, 0.08, 17.35], [5.5, 3.99, 17.55], [4.54, 2.11, 17.78], [0.67, 5.91, 17.84], [1.63, 3.01, 18.5], [3.88, 7.21, 18.88], [4.84, 4.31, 19.54], [0.96, 8.11, 19.6], [0.0, 6.23, 19.83], [0.0, 2.01, 20.03], [2.75, 3.8, 20.33], [2.75, 7.71, 20.52], [1.79, 5.83, 20.75], [3.42, 1.5, 20.82], [4.38, 6.73, 21.48], [1.12, 2.8, 21.86], [2.1, 8.04, 22.51], [3.7, 3.7, 22.57], [2.76, 1.83, 22.81], [2.76, 5.76, 23.06], [0.01, 7.55, 23.26], [5.5, 3.3, 23.47], [4.56, 1.42, 23.71], [0.61, 5.25, 23.68], [1.65, 2.35, 24.46], [3.85, 6.56, 24.94], [4.85, 3.62, 25.44], [1.0, 7.43, 25.48], [0.02, 5.57, 25.66], [0.04, 1.28, 25.91], [2.85, 3.1, 26.28], [2.72, 7.06, 26.65], [1.75, 5.05, 26.56], [3.54, 0.9, 26.8], [4.54, 5.9, 27.43], [5.19, 4.96, 39.08], [2.44, 0.89, 39.08], [1.06, 6.99, 39.08], [3.81, 6.99, 39.08], [2.44, 6.99, 37.07], [5.19, 6.99, 37.07], [3.81, 4.96, 37.07], [1.06, 0.89, 37.07], [5.19, 0.89, 35.06], [2.44, 4.96, 35.06], [1.06, 6.99, 35.06], [3.81, 6.99, 35.06], [2.43, 6.97, 33.04], [5.18, 6.97, 33.06], [3.82, 4.94, 33.03], [1.06, 4.93, 33.04], [5.23, 4.94, 30.96], [2.44, 4.94, 31.0], [1.04, 6.98, 31.05], [3.83, 6.97, 31.04], [2.39, 7.03, 29.15], [5.2, 6.96, 28.98], [3.84, 4.89, 29.03], [1.23, 4.99, 28.73], [5.19, 0.89, 39.08], [2.44, 4.96, 39.08], [1.06, 2.92, 39.08], [3.81, 2.92, 39.08], [2.44, 2.92, 37.07], [5.19, 2.92, 37.07], [3.81, 0.89, 37.07], [1.06, 4.96, 37.07], [5.19, 4.96, 35.06], [2.44, 0.89, 35.06], [1.06, 2.92, 35.06], [3.81, 2.92, 35.06], [2.45, 2.9, 33.06], [5.18, 2.89, 33.07], [3.81, 0.86, 33.04], [1.06, 0.86, 33.02], [5.16, 0.87, 30.99], [2.47, 0.87, 31.0], [1.06, 2.89, 31.12], [3.84, 2.91, 31.05], [2.34, 2.92, 29.16], [5.35, 2.93, 29.08], [3.79, 0.94, 28.8], [1.06, 0.85, 28.99]], "largest_force_eV_per_A": 0.061}, "run_times": ["structure search with the learned potential PET-MAD and D3 (118 atoms): 235 s on 16 vCPUs (AMD EPYC).", "r²SCAN+rVV10 potentials and edges of a bulk crystal in our DFT code (10 atoms): 6 s on 16 vCPUs (AMD EPYC).", "HSE06 band edges of a bulk crystal in our DFT code (10 atoms): 25 s on 16 vCPUs (Intel Xeon).", "r²SCAN+rVV10 relaxation of a slab in our DFT code, 4 runs (48 to 118 atoms): 64 to 3,658 s each on 16 vCPUs (Intel Xeon).", "r²SCAN+rVV10 single point of a slab in our DFT code (118 atoms): 387 s on 60 vCPUs (Intel Xeon).", "r²SCAN+rVV10 single point of a slab in our DFT code, 2 runs (48 to 70 atoms): 89 to 189 s each on 16 vCPUs (Intel Xeon)."]}